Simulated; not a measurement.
{"material": "amorphous Si₆₅Y₃₅ oxide", "family": "silicate, aluminate and oxynitride glasses", "design": {"Al": 0, "Mg": 0, "Sr": 0, "La": 0, "Y": 35, "Sc": 0, "Ta": 0, "Ti": 0, "nitrogen": 0}, "nominal_atomic_percent": {"Si": 23.01, "Y": 12.39, "O": 64.6}, "method": "One small cell of this glass, which a learned potential quenched from the melt. r²SCAN in the DFT code relaxed the atoms without spin, in a cell whose volume the potential had set, and HSE06 was run on the result. A gap lies between a cell's highest filled and lowest empty levels at Γ, so tail and defect states count. The formation energy is from the elements' crystals and O₂ and N₂ molecules, with no correction. The quench is many orders of magnitude faster than any real melt's, and the glass has no hydrogen or pores, so a deposited film may be denser or lighter. This composition may crystallise or unmix when it is really melted.", "check_against_measurements": "None of these values has been checked against measurements.", "atoms_in_the_cell": {"O": 51, "Si": 18, "Y": 10}, "shows_crystalline_order": false, "formation_energy_ev_per_atom": -3.198, "r2scan_gap_ev": 4.324, "hse06_gap_ev": 5.413, "relaxation": {"converged": true, "steps": 8, "energy_change_ev": -0.139, "largest_force_left_ev_per_angstrom": 0.034}, "structure_from_the_learned_potential": {"cubic_cell_side_angstrom": 10.358, "positions_angstrom": {"O": [[9.927, 3.857, 3.744], [0.253, 6.658, 8.72], [2.585, 8.119, 3.93], [2.217, 4.11, 1.485], [4.975, 5.513, 7.925], [4.659, 5.24, 0.16], [7.828, 3.162, 7.123], [4.518, 5.706, 5.335], [0.463, 9.17, 9.514], [4.941, 1.008, 7.029], [6.566, 2.109, 0.965], [1.269, 2.705, 7.259], [6.021, 10.186, 4.914], [3.577, 0.188, 4.754], [8.469, 6.11, 3.743], [1.95, 2.835, 4.354], [6.616, 6.719, 1.281], [1.437, 7.528, 0.84], [8.113, 0.552, 6.502], [9.499, 1.615, 8.548], [2.422, 9.873, 7.156], [8.857, 7.742, 0.082], [4.739, 3.095, 8.813], [5.629, 4.237, 2.378], [1.865, 5.531, 4.82], [7.363, 5.966, 9.311], [1.926, 7.385, 6.455], [6.731, 6.726, 6.527], [3.3, 1.759, 1.308], [4.756, 2.528, 4.859], [4.955, 9.98, 1.746], [10.294, 1.26, 4.523], [8.086, 4.117, 1.907], [9.566, 6.052, 6.161], [4.432, 6.518, 2.613], [2.836, 7.982, 8.92], [1.293, 2.396, 9.972], [8.258, 8.423, 5.091], [8.787, 8.428, 7.883], [0.737, 2.019, 2.122], [4.471, 7.959, 6.836], [7.268, 2.151, 3.462], [8.429, 9.663, 2.195], [4.693, 0.611, 9.695], [2.642, 4.871, 8.812], [10.192, 4.212, 8.718], [6.891, 1.252, 8.699], [0.181, 7.559, 4.302], [2.624, 9.809, 0.506], [10.072, 5.779, 1.807], [6.555, 8.618, 9.673]], "Si": [[9.078, 7.043, 4.964], [5.153, 6.402, 6.598], [6.863, 3.06, 2.213], [1.723, 7.123, 4.793], [4.234, 4.649, 9.065], [4.889, 1.005, 5.315], [5.27, 1.592, 8.52], [5.339, 5.706, 1.58], [2.922, 8.391, 7.337], [0.385, 2.669, 8.633], [3.902, 0.375, 0.754], [1.906, 2.578, 1.129], [9.777, 7.996, 9.023], [7.242, 7.256, 10.215], [1.893, 8.623, 10.095], [9.137, 4.924, 2.799], [0.517, 2.536, 3.661], [8.128, 1.686, 7.632]], "Y": [[8.2, 0.37, 4.223], [6.999, 8.978, 6.925], [3.691, 4.28, 3.935], [1.112, 5.432, 0.11], [8.121, 5.192, 7.58], [1.823, 1.068, 5.826], [9.928, 8.026, 2.065], [1.2, 5.182, 7.058], [6.967, 0.052, 0.651], [4.528, 8.705, 3.548]]}}, "structure_relaxed_by_dft": {"cubic_cell_side_angstrom": 10.358, "positions_angstrom": {"O": [[9.929, 3.823, 3.757], [0.344, 6.665, 8.747], [2.625, 8.097, 3.985], [2.247, 4.108, 1.583], [4.981, 5.453, 7.851], [4.706, 5.236, 0.114], [7.755, 3.108, 7.112], [4.501, 5.818, 5.274], [0.475, 9.175, 9.516], [4.885, 1.071, 6.977], [6.608, 2.157, 0.862], [1.233, 2.695, 7.307], [6.014, 10.225, 4.883], [3.57, 0.228, 4.728], [8.529, 6.141, 3.735], [1.978, 2.812, 4.361], [6.624, 6.739, 1.267], [1.421, 7.518, 0.869], [8.153, 0.516, 6.53], [9.454, 1.633, 8.598], [2.398, 9.853, 7.173], [8.891, 7.703, 0.085], [4.745, 3.081, 8.812], [5.648, 4.241, 2.35], [1.828, 5.507, 4.84], [7.352, 5.954, 9.301], [1.958, 7.35, 6.499], [6.706, 6.76, 6.521], [3.286, 1.768, 1.251], [4.779, 2.572, 4.801], [4.972, 10.029, 1.706], [10.318, 1.241, 4.527], [8.109, 4.131, 1.904], [9.528, 6.041, 6.19], [4.4, 6.498, 2.551], [2.85, 7.983, 8.962], [1.211, 2.556, 10.026], [8.264, 8.418, 5.104], [8.829, 8.382, 7.887], [0.737, 2.007, 2.14], [4.475, 7.981, 6.886], [7.277, 2.1, 3.368], [8.418, 9.646, 2.219], [4.617, 0.582, 9.622], [2.657, 4.857, 8.83], [10.104, 4.238, 8.683], [6.846, 1.172, 8.667], [0.212, 7.588, 4.36], [2.615, 9.783, 0.559], [10.11, 5.742, 1.823], [6.62, 8.626, 9.647]], "Si": [[9.104, 7.051, 4.999], [5.126, 6.435, 6.575], [6.88, 3.069, 2.15], [1.75, 7.109, 4.839], [4.253, 4.636, 9.036], [4.882, 1.048, 5.267], [5.237, 1.58, 8.484], [5.355, 5.704, 1.548], [2.926, 8.389, 7.377], [0.321, 2.71, 8.656], [3.895, 0.381, 0.709], [1.895, 2.599, 1.161], [9.816, 7.977, 9.03], [7.261, 7.243, 10.194], [1.885, 8.606, 10.118], [9.165, 4.905, 2.823], [0.542, 2.52, 3.682], [8.101, 1.662, 7.652]], "Y": [[8.196, 0.378, 4.24], [7.023, 8.965, 7.004], [3.688, 4.313, 3.9], [1.137, 5.399, 0.126], [8.016, 5.15, 7.544], [1.823, 1.079, 5.856], [9.889, 7.97, 2.091], [1.159, 5.187, 7.092], [7.011, 0.069, 0.675], [4.528, 8.747, 3.549]]}}, "run_times": ["a learned potential's quench at 7 K/ps in LAMMPS, 4 melts to a run, 4 runs (401 to 404 atoms): 5,010 to 5,789 s each on 4 vCPUs (AMD EPYC).", "a learned potential's quench of 6 small cells in LAMMPS (79 atoms): 173 s on 4 vCPUs (AMD EPYC).", "r²SCAN relaxation, 6 runs (79 to 82 atoms): 19 to 78 s each on 16 vCPUs (AMD EPYC, Intel Xeon).", "r²SCAN single point, 6 runs (79 to 82 atoms): 6 to 10 s each on 16 vCPUs (AMD EPYC).", "HSE06 single point, 6 runs (79 to 82 atoms): 12 to 36 s each on 16 vCPUs (AMD EPYC)."]}